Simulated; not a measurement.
{"subject": "Segregation of Se to the Σ9 (221)[1-10] symmetric tilt boundary of Cu (fcc)", "series": ["Guests at the Σ9 (221)[1-10] symmetric tilt boundary of Cu (fcc), in which the guest changes", "Se at the grain boundaries of Cu (fcc), in which the boundary changes", "Se at the Σ9 (221)[1-10] symmetric tilt boundary of fcc metals, in which the host changes"], "method": "Plane-wave PAW r²SCAN, at a cutoff of 450 eV, with no spin–orbit coupling, zero-point energy or entropy. The periodic cell has 160 sites and one guest for every 0.77 nm² of the boundary, 9.1 Å from its images. Its size is fixed, and its second boundary, whose atoms are held, is 12.2 Å away. The learned potential PET-MAD proposed forms at the boundary from 21 starts. r²SCAN relaxed 6 of those forms, mostly the likeliest to be lowest. The perfect crystal, in a cell of 108 sites, was searched likewise. The starts had the guest both on sites and in holes, and an atom that it replaces goes to the perfect crystal. A guest beside a vacancy wasn't tried, and a large one may lie lower there. Relaxations ran to 0.015 eV/Å, looser than the program's default, on 5 k-points with a Gaussian smearing of 0.25 eV. Each energy is a single point on 31 k-points, at a smearing of 0.15 eV, with a search for lower electronic states, extrapolated to no smearing. In those the program solves a few k-points and interpolates to the rest, which isn't its default, and the search's trials take a coarser mesh. The other cells' meshes are about as dense. The other methods are such single points on r²SCAN's lowest structures, scaled to their own volume of Cu: PBEsol (360 eV, lengths × 0.9964) and RPBE (360 eV, lengths × 1.0269). Neighbours are an element's atoms up to 1.25 times as far as its nearest. A segregation energy is a form's energy less that of the guest's lowest form in the perfect crystal, so a negative one means that the boundary binds it. Whether the guest would dissolve or precipitate isn't tested.", "known_errors": "In our tests on 14 cases in metals, twice the area moved the lowest segregation energy by 0.04 eV on average (6% of the mean size, and at most 0.20 eV), and the change in the work of separation by 0.05 eV on average (5% of the mean size, and at most 0.39 eV). Harder searches on other potentials found a form over 0.05 eV lower, in the bulk or at the boundary, in none of 40 random cases, and on the faces in 1 of 40.", "lab_check": "This sort missed its lab check, of segregation energies in metals. Differences between guests' enthalpies in one metal were off by 0.43 eV, or 139% of their measured size. The median of three of our higher-energy boundaries stood for a polycrystal. Ours is the lowest site's energy at 0 K, while a measurement is made hot, and averages over many sites.", "clean_boundary": {"method": "r²SCAN", "crystal": "fcc", "sigma": 9, "disorientation_deg": 38.94, "energy_J_m2": 0.876, "excess_volume_A": 0.25, "work_of_separation_J_m2": 2.66, "roomiest_hole_radius_A": 1.96, "roomiest_hole_radius_in_the_bulk_A": 1.79, "repeat_in_coincidence_cells": 1, "found_by": "A search of 1,177 trials on interatomic potentials, ranked by the learned PET-MAD, varied the grains' slide, the boundary's number of atoms and its repeat, at the crystal's composition. r²SCAN relaxed the lowest candidates, and this is the lowest of those that ended soundly, or the simplest that ties with it."}, "in_the_perfect_crystal": [{"form": "in place of Cu", "r²SCAN": {"site_without_the_guest": {"neighbours": "12 Cu at a mean 2.53 Å", "Voronoi_volume_A3": 11.4}, "guest_to_neighbours_A": {"Cu": [2.59, 2.59, 2.59, 2.59, 2.59, 2.59, 2.59, 2.59, 2.59, 2.59, 2.6, 2.6]}, "guest_Voronoi_volume_A3": 12.3, "largest_move_of_the_host_A": 0.07, "guest_Bader_charge_e": -0.54}}], "at_the_boundary": [{"form": "in place of Cu, 0.5 Å from the plane", "such_places_per_nm2": 10.43, "r²SCAN": {"site_without_the_guest": {"neighbours": "10 Cu at a mean 2.47 Å", "Voronoi_volume_A3": 11.7}, "guest_to_neighbours_A": {"Cu": [2.42, 2.5, 2.5, 2.54, 2.55, 2.56, 2.56, 2.57, 2.6, 2.61]}, "guest_Voronoi_volume_A3": 12.8, "largest_move_of_the_host_A": 0.11, "guest_Bader_charge_e": -0.58, "segregation_energy_eV": -0.64}}, {"form": "in place of Cu, 1.1 Å from the plane (the roomiest site)", "such_places_per_nm2": 10.43, "r²SCAN": {"site_without_the_guest": {"neighbours": "10 Cu at a mean 2.50 Å", "Voronoi_volume_A3": 12.4}, "guest_to_neighbours_A": {"Cu": [2.39, 2.51, 2.52, 2.52, 2.56, 2.57, 2.59, 2.6, 2.65, 2.65]}, "guest_Voronoi_volume_A3": 13.2, "largest_move_of_the_host_A": 0.13, "guest_Bader_charge_e": -0.52, "segregation_energy_eV": -0.48}}, {"form": "in place of Cu, 1.6 Å from the plane", "such_places_per_nm2": 10.43, "r²SCAN": {"site_without_the_guest": {"neighbours": "12 Cu at a mean 2.58 Å", "Voronoi_volume_A3": 12.1}, "guest_to_neighbours_A": {"Cu": [2.49, 2.49, 2.56, 2.57, 2.59, 2.6, 2.65, 2.66, 2.68, 2.68, 2.73, 3.08]}, "guest_Voronoi_volume_A3": 13.2, "largest_move_of_the_host_A": 0.1, "guest_Bader_charge_e": -0.55, "segregation_energy_eV": -0.37}}, {"form": "in place of Cu, 2.2 Å from the plane", "such_places_per_nm2": 10.43, "r²SCAN": {"site_without_the_guest": {"neighbours": "11 Cu at a mean 2.52 Å", "Voronoi_volume_A3": 12.0}, "guest_to_neighbours_A": {"Cu": [2.49, 2.5, 2.54, 2.54, 2.58, 2.58, 2.59, 2.59, 2.67, 2.68, 2.69]}, "guest_Voronoi_volume_A3": 13.0, "largest_move_of_the_host_A": 0.09, "guest_Bader_charge_e": -0.54, "segregation_energy_eV": -0.37}}, {"form": "in place of Cu, 3.4 Å from the plane", "such_places_per_nm2": 10.43, "r²SCAN": {"site_without_the_guest": {"neighbours": "12 Cu at a mean 2.54 Å", "Voronoi_volume_A3": 11.5}, "guest_to_neighbours_A": {"Cu": [2.57, 2.57, 2.58, 2.58, 2.59, 2.59, 2.59, 2.59, 2.59, 2.66, 2.69, 2.7]}, "guest_Voronoi_volume_A3": 12.5, "largest_move_of_the_host_A": 0.15, "guest_Bader_charge_e": -0.53, "segregation_energy_eV": 0.02}}, {"form": "in place of Cu, 2.9 Å from the plane (the tightest site)", "such_places_per_nm2": 10.43, "r²SCAN": {"site_without_the_guest": {"neighbours": "12 Cu at a mean 2.52 Å", "Voronoi_volume_A3": 11.3}, "guest_to_neighbours_A": {"Cu": [2.47, 2.57, 2.58, 2.58, 2.58, 2.59, 2.59, 2.59, 2.64, 2.64, 2.64, 2.65]}, "guest_Voronoi_volume_A3": 12.3, "largest_move_of_the_host_A": 0.18, "guest_Bader_charge_e": -0.52, "segregation_energy_eV": 0.11}}], "lowest_form": {"segregation_energy_eV": {"r²SCAN": -0.64, "PBEsol": -0.56, "RPBE": -0.49}, "agreement": "The methods agree on the sign. In r²SCAN, PBEsol and RPBE the boundary binds the guest. They span 0.15 eV, or 23% of the largest."}, "cohesion": {"method": "The cell is parted at the weakest cut that was found for the clean boundary (others may be as weak) by 13 Å of vacuum, with a dipole correction, and relaxed. The change in the work of separation is the guest's energy on the faces less that in its lowest form at the boundary (Rice and Wang's measure), so a positive one strengthens it and a negative one embrittles it. This is ideal brittle parting, with no plasticity, and it matters only as far as the guest gathers there. r²SCAN relaxed 3 of the potential's forms on the faces.", "lab_check": "This sort passed its lab check, of the sign of a guest's effect on cohesion in metals. Most of those measurements are loose, and the size of the change is unchecked.", "with_the_guest_in_its_lowest_form_on_or_just_under_either_face": {"form": "added, 0.7 Å beyond the outermost plane of a face", "r²SCAN": {"guest_to_neighbours_A": {"Cu": [2.44, 2.44, 2.53, 2.53, 2.53]}, "largest_move_of_the_host_A": 0.12, "guest_Bader_charge_e": -0.57, "change_in_work_function_eV": 0.13, "segregation_energy_eV": -2.7}, "change_in_work_of_separation_eV_per_guest": {"r²SCAN": -2.06, "PBEsol": -1.87, "RPBE": -1.74}, "at_this_coverage": {"r²SCAN": {"J_m2": -0.43, "percent_of_the_clean_work": -16.2}}, "agreement": "The methods agree on the sign. In r²SCAN, PBEsol and RPBE it lowers the work of separation of the boundary. They span 0.32 eV, or 16% of the largest."}, "with_the_guest_left_where_that_cut_finds_it": {"form": "in place of Cu, 0.3 Å beyond the outermost plane of a face", "r²SCAN": {"site_without_the_guest": {"neighbours": "7 Cu at a mean 2.48 Å"}, "guest_off_that_site_A": 0.33, "guest_to_neighbours_A": {"Cu": [2.51, 2.51, 2.57, 2.58, 2.67, 2.7, 2.71]}, "largest_move_of_the_host_A": 0.06, "guest_Bader_charge_e": -0.6, "change_in_work_function_eV": 0.0, "segregation_energy_eV": -2.5}, "change_in_work_of_separation_eV_per_guest": {"r²SCAN": -1.86, "PBEsol": -1.71, "RPBE": -1.54}, "at_this_coverage": {"r²SCAN": {"J_m2": -0.39, "percent_of_the_clean_work": -14.6}}, "agreement": "The methods agree on the sign. In r²SCAN, PBEsol and RPBE it lowers the work of this parting, which isn't the easiest. They span 0.32 eV, or 17% of the largest."}}, "structure": {"about": "The lowest form at the boundary, relaxed in r²SCAN, in Å, from the guest outwards. The boundary is normal to z.", "cell": [[5.057, 7.585, 0.0], [-5.057, 7.585, 0.0], [0.0, 0.0, 24.346]], "atoms": "Se 0.00 0.00 0.00; Cu -0.01 1.79 1.63; Cu -1.29 -2.05 -0.60; Cu 1.30 -2.05 -0.60; Cu 1.30 -0.38 2.15; Cu -1.31 -0.38 2.16; Cu 1.29 1.35 -1.76; Cu -1.28 1.35 -1.76; Cu 0.00 -0.80 -2.44; Cu -2.60 0.03 -0.03; Cu 2.61 0.03 -0.03; Cu 2.55 1.78 1.59; Cu -2.56 1.79 1.59; Cu -2.55 -0.79 -2.38; Cu 2.55 -0.79 -2.39; Cu 0.00 3.41 -1.08; Cu -0.01 -2.46 2.76; Cu -0.01 0.89 3.94; Cu 1.25 -3.76 1.05; Cu -1.27 -3.76 1.05; Cu 1.26 3.82 1.05; Cu -1.28 3.82 1.05; Cu 1.26 -2.93 -2.91; Cu -1.27 -2.93 -2.91; Cu 0.00 -4.19 -1.07; Cu 0.00 2.58 -3.51; Cu 3.80 -0.40 2.09; Cu 2.54 3.38 -1.06; Cu 1.26 0.48 -4.14; Cu -2.53 3.39 -1.06; Cu -3.81 -0.40 2.09; Cu -1.28 0.48 -4.14; Cu -3.80 1.34 -1.74; Cu 3.80 1.34 -1.74; Cu 2.52 -2.46 2.73; Cu -2.54 -2.46 2.73; Cu 1.26 3.02 3.38; Cu -1.28 3.02 3.38; Cu 2.53 0.89 3.92; Cu -2.54 0.89 3.92; Cu 1.25 -1.21 4.52; Cu -1.28 -1.21 4.52; Cu -0.01 -1.65 -4.72; Cu 2.52 2.57 -3.51; Cu -2.53 2.58 -3.51; Cu 2.52 -1.64 -4.71; Cu -2.54 -1.65 -4.71; Cu 3.79 0.49 -4.14; Cu 1.26 4.66 -2.90; Cu -1.27 4.66 -2.90; Cu -3.80 0.48 -4.14; Cu -1.25 5.55 -0.56; Cu 1.26 5.55 -0.56; Cu -0.01 5.13 2.73; Cu 1.25 -4.56 3.38; Cu -1.26 -4.56 3.38; Cu 3.78 -1.21 4.51; Cu -0.01 -5.81 1.56; Cu -3.81 -1.21 4.51; Cu 0.00 -5.01 -3.51; Cu -0.01 -3.30 5.15; Cu -0.01 1.75 -5.91; Cu 1.25 2.16 5.72; Cu -1.28 2.16 5.72; Cu -0.01 0.05 6.31; Cu 2.52 -3.30 5.14; Cu 1.26 -3.76 -5.29; Cu -1.27 -3.76 -5.29; Cu -2.54 -3.30 5.14; Cu 1.25 -0.36 -6.50; Cu -1.28 -0.36 -6.50; Cu 1.26 3.83 -5.29; Cu -1.27 3.84 -5.29; Cu 2.52 1.75 -5.91; Cu -2.54 1.75 -5.91; Cu -0.01 4.28 5.14; Cu 2.52 0.05 6.29; Cu -2.54 0.05 6.29; Cu 0.00 6.80 -2.37; Cu 1.25 -2.04 6.92; Cu -1.28 -2.04 6.92; Cu -0.01 -2.49 -7.06; Cu 3.78 -0.36 -6.49; Cu -3.80 -0.36 -6.49; Cu 0.01 -7.56 -0.04; Cu -0.01 5.94 -4.70; Cu -0.01 -6.70 3.91; Cu 2.51 -2.49 -7.06; Cu -2.54 -2.49 -7.06; Cu 1.25 -5.42 5.71; Cu -1.28 -5.42 5.71; Cu -0.02 3.44 7.50; Cu 1.25 1.31 8.07; Cu -1.28 1.31 8.07; Cu -0.01 -5.84 -5.92; Cu -0.02 0.92 -8.29; Cu 1.25 3.01 -7.69; Cu -1.28 3.01 -7.69; Cu -0.02 -4.15 7.50; Cu 2.51 3.44 7.50; Cu -2.54 3.44 7.50; Cu -0.01 5.10 -7.06; Cu 2.51 0.92 -8.29; Cu -2.55 0.92 -8.29; Cu -0.02 -0.78 8.70; Cu 1.25 5.55 6.91; Cu -1.28 5.55 6.92; Cu 1.24 -1.22 -8.82; Cu -1.28 -1.22 -8.82; Cu 3.78 1.31 8.07; Cu -3.81 1.31 8.07; Cu 1.25 -4.58 -7.70; Cu -1.28 -4.58 -7.70; Cu 2.51 -0.78 8.70; Cu -2.55 -0.78 8.70; Cu 3.77 -1.22 -8.82; Cu -3.81 -1.22 -8.82; Cu 1.24 -2.87 9.30; Cu -1.28 -2.87 9.30; Cu -0.01 -7.54 6.29; Cu -0.02 -3.33 -9.46; Cu -0.02 2.58 9.82; Cu 2.51 -3.33 -9.46; Cu -2.55 -3.33 -9.46; Cu -0.02 4.25 -9.46; Cu 1.24 2.20 -10.11; Cu -1.29 2.20 -10.11; Cu 2.51 2.58 9.82; Cu -2.55 2.58 9.82; Cu 1.24 4.72 9.30; Cu -1.28 4.71 9.30; Cu 1.24 0.46 10.47; Cu -1.29 0.46 10.47; Cu -0.03 0.03 -10.62; Cu -0.02 -6.67 -8.29; Cu 2.50 0.03 -10.62; Cu -2.55 0.03 -10.62; Cu -0.02 -5.01 9.82; Cu -0.02 6.81 8.69; Cu 3.77 0.46 10.47; Cu -3.82 0.46 10.47; Cu -0.03 -1.59 11.12; Cu 1.24 -2.02 -11.12; Cu -1.29 -2.02 -11.12; Cu 2.50 -1.59 11.12; Cu -2.55 -1.59 11.12; Cu 1.24 -5.38 -10.11; Cu -1.29 -5.38 -10.11; Cu 5.03 0.03 -10.62; Cu -0.03 1.77 12.13; Cu 1.24 -3.76 11.63; Cu -1.29 -3.76 11.63; Cu 1.24 3.82 11.63; Cu -1.29 3.82 11.63; Cu 1.24 5.57 -11.12; Cu -1.29 5.57 -11.12; Cu 2.50 1.77 12.13; Cu -2.55 1.77 12.13; Cu -0.02 5.99 11.12; Cu -0.02 -5.81 12.13"}, "run_times": ["relaxations with the learned potential PET-MAD, which propose the guest's sites, 3 runs (108 to 160 atoms): 106 to 208 s each on 16 vCPUs (AMD EPYC, Intel Xeon).", "r²SCAN relaxation, 5 runs (108 to 160 atoms): 95 to 235 s each on 8 vCPUs (AMD EPYC).", "r²SCAN single point, with a search for lower electronic states, in the DFT code, 2 runs (108 atoms): 354 to 382 s each on 16 vCPUs (AMD EPYC).", "PBEsol stresses of the perfect crystal, for its lattice, in the DFT code (1 atoms): 4 s on 16 vCPUs (AMD EPYC).", "PBEsol single point, with a search for lower electronic states, in the DFT code, 2 runs (108 atoms): 319 to 349 s each on 8 vCPUs (AMD EPYC).", "RPBE stresses of the perfect crystal, for its lattice, in the DFT code (1 atoms): 5 s on 16 vCPUs (AMD EPYC).", "RPBE single point, with a search for lower electronic states, in the DFT code, 2 runs (108 atoms): 454 to 466 s each on 8 vCPUs (AMD EPYC).", "r²SCAN relaxation, 7 runs (160 to 161 atoms): 10 to 17 s each on one H200.", "r²SCAN relaxation, 4 runs (160 atoms): 124 to 155 s each on 16 vCPUs (AMD EPYC).", "r²SCAN single point, with a search for lower electronic states, in the DFT code, 10 runs (160 to 161 atoms): 53 to 90 s each on one H200.", "PBEsol single point, with a search for lower electronic states, in the DFT code, 5 runs (160 to 161 atoms): 24 to 34 s each on one H200.", "RPBE single point, with a search for lower electronic states, in the DFT code, 5 runs (160 to 161 atoms): 27 to 38 s each on one H200.", "r²SCAN relaxation (161 atoms): 14 s on one H100."]}